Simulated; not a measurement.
{"material": "Pnma Ca₂GeO₄(010) on I4₁/amd TiO₂(112)", "family": "junctions of semiconductors and insulators", "design": {"substrate": "TiO2 I4_1/amd", "film": "Ca2GeO4", "fit": 1}, "method": "One abrupt interface between two stoichiometric slabs in vacuum, at 0 K, with the film strained to the substrate. Indices are on the axes of each space group's standard setting. Each crystal was relaxed beforehand in r²SCAN+rVV10 in VASP. The learned potential PET-MAD ranked its faces and endings, and with D3 chose the arrangement, and but for magnetic metals and some other magnets set the film's thinning and inner displacements and each slab's far face, which DFT holds as they are. r²SCAN+rVV10 in our DFT code (PAW, 480 eV, dipole correction) relaxed up to 6 Å on each side of the interface, and the same atoms of each slab alone, for up to three pairs of endings. The values are those of the pair with the highest work of separation less the cost of its two cuts, which is the potential's less what the bare slabs gain in DFT. Band edges are those of the unstrained bulk crystals in HSE06, plus any spin–orbit shift from r²SCAN in VASP, lined up by the atoms' potentials in each slab's middle, and followed to the interface along any field there.", "check_against_measurements": {"summary": "The valence offsets were compared with published measurements on 103 pairs, whatever face was measured, and the conduction offsets on 40, many of them derived from measured gaps. They were 0.91 and 0.93 eV off (root mean square). Half of the valence offsets were within 0.38 eV, but 19 missed by over 1 eV, and the worst by 3.9 eV. Sorted afterwards, those with a face that is said to be made neutral by a partly filled plane, or with a warning of a field, did no better than predicting no change, and those with a gap of over 6 eV were about 1.2 eV off. The work and the dipole are unchecked. About a fifth of the library was added after this comparison: most of its magnets, ordered alloys and semimetals, every crystal of over 24 atoms, and those with Pr, Nd or a noble gas.", "properties": {"valence offset": {"bar": "missed, with a mean error in a change of 0.92 eV, against a bar of 0.35 and 1.76 for predicting no change", "least_change_taken_as_resolved": "0.95 eV"}, "conduction offset": {"bar": "missed, with a mean error in a change of 0.70 eV, against a bar of 0.35 and 1.42 for predicting no change", "least_change_taken_as_resolved": "0.95 eV"}}}, "known_limit": "Our DFT code often warns that a k-mesh, which is shifted off Γ, lacks the crystal's symmetry. For 107 bulk crystals with that warning, the HSE06 gaps were within 0.1 eV of VASP's. Its effect on the slabs is untested.", "warnings": ["Only those faces of Ca₂GeO₄ that have small cells were tried, so it may have one of lower energy.", "Nothing tests how far the two crystals would react in time, or whether this interface could be grown. Other faces, endings or oxygen contents can give very different values."], "caution": "Some of these results are doubtful; see the notes after them.", "substrate": {"formula": "TiO2", "space_group": "I4_1/amd", "lattice_lengths_A": [3.785, 3.785, 9.516], "face": "(112)", "cells_in_the_ending": 1, "outer_planes_before_relaxing": "O₂, Ti₂ at 1.0 Å, O₂ at 1.9 Å, O₂ at 2.3 Å", "on_the_relaxed_bare_face": "each element's outermost atom lies at a depth of 0.0 Å for O and 1.0 Å for Ti", "hse06_gap_eV": 3.59, "r2scan_rvv10_gap_without_spin_orbit_coupling_eV": 2.48, "spin_orbit_coupling_included": false, "bare_ionisation_energy_eV": 8.76, "bare_electron_affinity_eV": 5.17}, "film": {"formula": "Ca2GeO4", "space_group": "Pnma", "lattice_lengths_A": [11.354, 6.769, 5.237], "face": "(010)", "cells_in_the_ending": 1, "outer_planes_before_relaxing": "CaO₂, Ca₂Ge₂O₄ at 1.7 Å (the cut goes through a plane of Ca₂O₄, and leaves it partly filled, with CaO₂)", "on_the_relaxed_bare_face": "each element's outermost atom lies at a depth of 0.0 Å for O, 0.0 Å for Ca and 1.4 Å for Ge", "note": "The lattice lengths are the unstrained crystal's, and the bare levels the strained film's.", "hse06_gap_eV": 5.45, "r2scan_rvv10_gap_without_spin_orbit_coupling_eV": 4.23, "spin_orbit_coupling_included": true, "bare_ionisation_energy_eV": 6.68, "bare_electron_affinity_eV": 1.23}, "fit": "1 cell of Ca₂GeO₄(010) on 2 of TiO₂(112), with [001] along [1-10], in 58.5 Å² and 180 atoms; the film is strained by +2.2% and −3.8% in the plane and +0.8% along its normal", "values": {"valence_offset_eV": 0.33, "conduction_offset_eV": 2.19, "work_of_separation_J_per_m2": 1.3, "shortest_distance_across_A": 1.87, "interface_dipole_eV": -1.75, "alignment": "staggered (type II), with the lower conduction edge in TiO₂ and the higher valence edge in Ca₂GeO₄"}, "standard_errors": {}, "definitions": {"valence_offset_eV": "The film's valence edge less the substrate's.", "conduction_offset_eV": "The film's conduction edge less the substrate's.", "work_of_separation_J_per_m2": "The energy to part the interface into two relaxed slabs, with the film still strained.", "shortest_distance_across_A": "The shortest distance between an atom of the substrate and one of the film.", "interface_dipole_eV": "How far joining raises the film's levels against the substrate's, from where a common vacuum level puts them."}, "search": ["the learned potential PET-MAD, with D3's dispersion, relaxed 32 placings, and has a work of separation of 1.38 J/m² for this one", "TiO₂ ends, before relaxing and in one cell of its face, in O₂, Ti₂ at 1.0 Å, O₂ at 1.9 Å, O₂ at 2.3 Å", "Ca₂GeO₄ ends, before relaxing and in one cell of its face, in CaO₂, Ca₂Ge₂O₄ at 1.7 Å (the cut goes through a plane of Ca₂O₄, and leaves it partly filled, with CaO₂)"], "other_endings": [], "bonding": "shortest distance across 1.87 Å (O–Ti, the film's atom first); contacts within 1.17 times their covalent radii and 0.7 Å of both atoms' shortest: O–Ti 3.4 per nm² at 1.87–1.91 Å, Ca–O 10.3 per nm² at 2.26–2.60 Å", "structure": {"cell_A": [[5.353, 0.0, 0.0], [0.0, 10.919, 0.0], [0.0, 0.0, 51.84]], "symbols": "O O Ti Ti O O O O Ti Ti O O O O Ti Ti O O O O Ti Ti O O O O Ti Ti O O O O Ti Ti O O O O Ti Ti O O O O Ti Ti O O O O Ti Ti O O O O Ti Ti O O O O Ti Ti O O O O Ti Ti O O O O Ti Ti O O O O Ti Ti O O O O Ti Ti O O O O Ti Ti O O Ca O O Ca Ca Ge Ge O O O O O O Ca Ca O O Ca Ca Ge Ge O O O O O O Ca Ca O O Ca Ca Ge Ge O O O O O O Ca Ca O O Ca Ca Ge Ge O O O O O O Ca Ca O O Ca Ca Ge Ge O O O O O O Ca Ca O O Ca Ca Ge Ge O O O O O O Ca", "substrate_atoms": 96, "positions_from_the_learned_potential_A": [[4.09, 4.95, 6.52], [5.28, 2.22, 6.51], [4.23, 1.0, 7.5], [5.14, 3.73, 7.5], [0.07, 5.61, 8.49], [3.95, 2.88, 8.5], [1.33, 3.52, 8.76], [2.68, 0.79, 8.76], [1.42, 5.18, 9.78], [2.59, 2.45, 9.78], [2.69, 4.19, 10.75], [1.33, 1.46, 10.75], [3.99, 2.12, 11.13], [0.02, 4.85, 11.13], [4.01, 3.83, 12.09], [5.35, 1.1, 12.09], [5.35, 2.83, 13.07], [4.01, 0.1, 13.07], [1.34, 0.79, 13.45], [2.68, 3.52, 13.45], [1.34, 2.52, 14.43], [2.68, 5.25, 14.43], [2.68, 1.52, 15.4], [1.34, 4.25, 15.4], [4.01, 4.94, 15.79], [5.35, 2.21, 15.79], [4.01, 1.21, 16.76], [5.35, 3.94, 16.76], [5.35, 0.21, 17.73], [4.01, 2.94, 17.73], [1.34, 3.62, 18.12], [2.68, 0.9, 18.12], [1.34, 5.35, 19.09], [2.68, 2.62, 19.09], [2.65, 4.36, 20.14], [1.25, 1.62, 19.97], [3.98, 2.32, 20.43], [0.02, 4.98, 20.44], [4.0, 4.18, 21.45], [5.23, 1.23, 21.35], [5.02, 2.86, 22.55], [4.02, 0.27, 22.47], [1.46, 1.06, 22.49], [2.68, 3.94, 22.96], [1.39, 2.75, 23.33], [1.78, 5.59, 24.18], [2.07, 1.86, 24.75], [0.65, 4.25, 24.44], [4.09, 10.41, 6.52], [5.28, 7.68, 6.51], [4.23, 6.46, 7.5], [5.14, 9.19, 7.5], [0.07, 0.15, 8.49], [3.95, 8.34, 8.5], [1.33, 8.97, 8.76], [2.68, 6.24, 8.76], [1.42, 10.64, 9.78], [2.59, 7.91, 9.78], [2.69, 9.65, 10.75], [1.33, 6.92, 10.75], [3.99, 7.58, 11.13], [0.02, 10.31, 11.13], [4.01, 9.29, 12.09], [5.35, 6.56, 12.09], [5.35, 8.29, 13.07], [4.01, 5.56, 13.07], [1.34, 6.25, 13.45], [2.68, 8.98, 13.45], [1.34, 7.98, 14.43], [2.68, 10.71, 14.43], [2.68, 6.98, 15.4], [1.34, 9.71, 15.4], [4.01, 10.4, 15.79], [5.35, 7.67, 15.79], [4.01, 6.67, 16.76], [5.35, 9.4, 16.76], [5.35, 5.67, 17.73], [4.01, 8.4, 17.73], [1.34, 9.08, 18.12], [2.68, 6.35, 18.12], [1.34, 10.81, 19.09], [2.68, 8.08, 19.09], [2.58, 9.79, 20.16], [1.31, 7.08, 20.0], [3.99, 7.78, 20.48], [5.26, 10.47, 20.43], [3.93, 9.5, 21.46], [0.02, 6.77, 21.45], [5.3, 8.51, 22.44], [4.26, 5.75, 22.45], [1.56, 6.61, 22.64], [2.81, 9.13, 22.99], [1.25, 8.42, 23.71], [2.6, 0.05, 23.9], [1.07, 7.1, 25.05], [1.14, 10.06, 24.51], [1.82, 9.56, 45.29], [1.55, 0.9, 44.9], [0.62, 7.53, 45.33], [4.83, 0.67, 43.54], [1.98, 5.97, 43.94], [1.88, 2.34, 43.91], [5.04, 7.98, 43.92], [0.41, 9.57, 43.62], [1.16, 3.94, 44.16], [3.59, 2.51, 43.74], [3.29, 8.14, 44.04], [0.42, 7.05, 42.59], [0.96, 1.91, 42.4], [4.87, 3.77, 42.42], [2.06, 8.9, 42.11], [3.53, 10.79, 41.86], [3.17, 5.52, 41.94], [4.81, 6.61, 40.47], [2.06, 1.24, 40.52], [2.48, 4.67, 40.54], [4.38, 10.08, 40.48], [3.59, 8.48, 40.47], [3.33, 3.12, 40.58], [0.73, 4.6, 40.52], [0.77, 9.99, 40.51], [3.24, 5.41, 39.1], [3.62, 10.87, 39.11], [2.09, 9.05, 38.81], [4.77, 3.59, 38.81], [0.94, 1.76, 38.51], [0.56, 7.23, 38.52], [4.71, 0.52, 37.1], [2.15, 5.98, 37.1], [1.72, 2.51, 37.11], [5.13, 7.96, 37.11], [0.59, 9.55, 37.1], [0.91, 4.09, 37.11], [3.47, 2.59, 37.1], [3.38, 8.05, 37.1], [0.56, 7.22, 35.7], [0.94, 1.76, 35.7], [4.77, 3.59, 35.4], [2.09, 9.04, 35.4], [3.62, 10.87, 35.1], [3.24, 5.41, 35.1], [4.83, 6.65, 33.7], [2.03, 1.19, 33.7], [2.46, 4.67, 33.69], [4.4, 10.12, 33.69], [3.59, 8.54, 33.69], [3.26, 3.08, 33.69], [0.71, 4.58, 33.7], [0.79, 10.04, 33.7], [3.24, 5.41, 32.28], [3.62, 10.87, 32.29], [2.09, 9.05, 31.99], [4.77, 3.59, 31.99], [0.94, 1.76, 31.69], [0.56, 7.23, 31.7], [4.69, 0.49, 30.21], [2.16, 6.03, 30.32], [1.73, 2.54, 30.33], [5.15, 7.99, 30.28], [0.62, 9.56, 30.27], [0.95, 4.14, 30.35], [3.47, 2.6, 30.3], [3.4, 8.08, 30.28], [0.56, 7.19, 28.9], [0.91, 1.82, 28.94], [4.8, 3.63, 28.65], [2.07, 8.95, 28.42], [3.49, 10.86, 28.21], [3.33, 5.5, 28.32], [4.89, 6.65, 26.9], [1.97, 1.15, 27.05], [2.44, 4.64, 27.09], [4.36, 10.09, 26.85], [3.69, 8.49, 26.79], [3.25, 3.07, 27.03], [0.74, 4.65, 27.12], [0.69, 10.22, 27.15], [3.12, 5.29, 25.5], [3.74, 0.07, 25.39], [4.04, 3.22, 24.9]], "relaxed_positions_A": [[4.09, 4.95, 6.52], [5.28, 2.22, 6.51], [4.23, 1.0, 7.5], [5.14, 3.73, 7.5], [0.07, 5.61, 8.49], [3.95, 2.88, 8.5], [1.33, 3.52, 8.76], [2.68, 0.79, 8.76], [1.42, 5.18, 9.78], [2.59, 2.45, 9.78], [2.69, 4.19, 10.75], [1.33, 1.46, 10.75], [3.99, 2.12, 11.13], [0.02, 4.85, 11.13], [4.01, 3.83, 12.09], [5.35, 1.1, 12.09], [5.35, 2.83, 13.07], [4.01, 0.1, 13.07], [1.34, 0.79, 13.45], [2.68, 3.52, 13.45], [1.34, 2.52, 14.43], [2.68, 5.25, 14.43], [2.68, 1.52, 15.4], [1.34, 4.25, 15.4], [4.01, 4.94, 15.79], [5.35, 2.21, 15.79], [4.01, 1.21, 16.76], [5.35, 3.94, 16.76], [5.35, 0.21, 17.73], [4.01, 2.94, 17.73], [1.34, 3.62, 18.12], [2.68, 0.9, 18.12], [1.34, 5.35, 19.09], [2.68, 2.62, 19.09], [2.65, 4.36, 20.13], [1.25, 1.63, 19.97], [3.97, 2.32, 20.44], [0.02, 4.98, 20.44], [4.01, 4.18, 21.45], [5.25, 1.24, 21.35], [5.04, 2.87, 22.54], [4.02, 0.28, 22.47], [1.46, 1.08, 22.49], [2.7, 3.94, 22.96], [1.39, 2.77, 23.34], [1.78, 5.61, 24.18], [2.07, 1.87, 24.76], [0.66, 4.26, 24.43], [4.09, 10.41, 6.52], [5.28, 7.68, 6.51], [4.23, 6.46, 7.5], [5.14, 9.19, 7.5], [0.07, 0.15, 8.49], [3.95, 8.34, 8.5], [1.33, 8.97, 8.76], [2.68, 6.24, 8.76], [1.42, 10.64, 9.78], [2.59, 7.91, 9.78], [2.69, 9.65, 10.75], [1.33, 6.92, 10.75], [3.99, 7.58, 11.13], [0.02, 10.31, 11.13], [4.01, 9.29, 12.09], [5.35, 6.56, 12.09], [5.35, 8.29, 13.07], [4.01, 5.56, 13.07], [1.34, 6.25, 13.45], [2.68, 8.98, 13.45], [1.34, 7.98, 14.43], [2.68, 10.71, 14.43], [2.68, 6.98, 15.4], [1.34, 9.71, 15.4], [4.01, 10.4, 15.79], [5.35, 7.67, 15.79], [4.01, 6.67, 16.76], [5.35, 9.4, 16.76], [5.35, 5.67, 17.73], [4.01, 8.4, 17.73], [1.34, 9.08, 18.12], [2.68, 6.35, 18.12], [1.34, 10.81, 19.09], [2.68, 8.08, 19.09], [2.59, 9.8, 20.15], [1.31, 7.08, 19.99], [3.99, 7.79, 20.48], [5.27, 10.47, 20.43], [3.94, 9.52, 21.46], [0.02, 6.78, 21.45], [5.3, 8.51, 22.44], [4.26, 5.75, 22.45], [1.57, 6.61, 22.63], [2.81, 9.14, 23.0], [1.25, 8.44, 23.72], [2.59, 0.06, 23.9], [1.07, 7.12, 25.06], [1.13, 10.07, 24.5], [1.82, 9.58, 45.3], [1.55, 0.91, 44.91], [0.62, 7.55, 45.33], [4.83, 0.69, 43.54], [1.98, 5.99, 43.95], [1.88, 2.36, 43.91], [5.04, 8.0, 43.92], [0.41, 9.59, 43.63], [1.16, 3.95, 44.17], [3.59, 2.53, 43.75], [3.29, 8.15, 44.05], [0.42, 7.07, 42.59], [0.96, 1.92, 42.41], [4.87, 3.79, 42.42], [2.06, 8.92, 42.12], [3.53, 10.8, 41.86], [3.17, 5.54, 41.94], [4.82, 6.62, 40.47], [2.06, 1.26, 40.52], [2.48, 4.68, 40.55], [4.38, 10.09, 40.49], [3.59, 8.5, 40.47], [3.33, 3.13, 40.58], [0.73, 4.62, 40.52], [0.77, 10.01, 40.51], [3.24, 5.42, 39.11], [3.62, 10.88, 39.11], [2.09, 9.06, 38.82], [4.77, 3.6, 38.82], [0.94, 1.78, 38.52], [0.56, 7.24, 38.52], [4.71, 0.54, 37.11], [2.15, 5.99, 37.11], [1.72, 2.52, 37.11], [5.14, 7.98, 37.11], [0.59, 9.57, 37.11], [0.92, 4.11, 37.11], [3.47, 2.61, 37.11], [3.39, 8.07, 37.11], [0.56, 7.24, 35.7], [0.94, 1.78, 35.7], [4.77, 3.6, 35.4], [2.09, 9.06, 35.41], [3.62, 10.88, 35.11], [3.24, 5.42, 35.11], [4.83, 6.67, 33.7], [2.03, 1.21, 33.7], [2.46, 4.68, 33.7], [4.4, 10.14, 33.7], [3.59, 8.55, 33.7], [3.26, 3.1, 33.7], [0.71, 4.6, 33.7], [0.8, 10.05, 33.7], [3.24, 5.42, 32.29], [3.62, 10.88, 32.29], [2.09, 9.06, 31.99], [4.77, 3.6, 32.0], [0.94, 1.78, 31.7], [0.56, 7.24, 31.7], [4.69, 0.5, 30.24], [2.16, 6.04, 30.34], [1.72, 2.56, 30.34], [5.15, 8.01, 30.29], [0.63, 9.58, 30.27], [0.95, 4.16, 30.35], [3.47, 2.62, 30.3], [3.41, 8.11, 30.27], [0.56, 7.2, 28.91], [0.91, 1.84, 28.94], [4.81, 3.65, 28.66], [2.07, 8.96, 28.42], [3.5, 10.86, 28.21], [3.32, 5.52, 28.32], [4.89, 6.67, 26.92], [1.98, 1.17, 27.07], [2.45, 4.65, 27.09], [4.37, 10.1, 26.85], [3.68, 8.51, 26.77], [3.26, 3.08, 27.03], [0.74, 4.65, 27.11], [0.7, 10.23, 27.13], [3.13, 5.3, 25.51], [3.74, 0.09, 25.38], [4.05, 3.24, 24.91]], "largest_force_eV_per_A": 0.009}, "notes_on_the_results": {"warnings": ["Ca₂GeO₄'s bare levels, and so the dipole, are those of its partly filled plane, and may be far from a real surface's. So may the line-up, where the crystals hardly bond.", "The joined cell has rearranged, moving an atom of O in TiO₂ by 1.6 Å, and another search could end elsewhere."]}, "run_times": ["structure search with the learned potential PET-MAD and D3 (180 atoms): 578 s on 16 vCPUs (AMD EPYC).", "r²SCAN+rVV10 potentials and edges of a bulk crystal in our DFT code, 2 runs (6 to 28 atoms): 7 to 8 s each on 16 vCPUs (AMD EPYC, Intel Xeon).", "HSE06 band edges of a bulk crystal in our DFT code (6 atoms): 8 s on 16 vCPUs (AMD EPYC).", "HSE06 band edges of a bulk crystal in our DFT code (28 atoms): 22 s on 60 vCPUs (AMD EPYC).", "r²SCAN+rVV10 relaxation of a slab in our DFT code, 3 runs (84 to 180 atoms): 113 to 638 s each on 16 vCPUs (Intel Xeon).", "r²SCAN+rVV10 single point of a slab in our DFT code, 3 runs (84 to 180 atoms): 54 to 168 s each on 16 vCPUs (Intel Xeon)."]}